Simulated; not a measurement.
{"series": "added HX (5.3 per nm², or 8/3 for each (1×1) cell of the unreconstructed face), on β-Si₃N₄(0001) with 6.0 OH and 6.0 NH per nm²", "what_changes": "the halogen X", "about": "These values are gathered from the members' own records, and the series may have further members that aren't given here. A pair of members is compared in the methods that have both. The methods disagree on it if two put it in opposite orders, each by more than any stated margin, and it's otherwise too close to tell if one is within that margin. Signs are counted likewise. A percentage is null where the mean size is within the margin. Agreement between methods doesn't show that they're right.", "quantities": [{"quantity": "the mean energy of HX(g) → HX(surface, split or whole), in eV"}, {"quantity": "the rise of the vacuum level over the slab's inside, in eV", "methods_and_checks": ["r²SCAN+rVV10, on the lowest structures that a search on learned potentials and DFT's relaxations found. A mean or a change counts from the starting surface. RPBE, rev-vdW-DF2 and HSE06 are single points on the r²SCAN+rVV10 structures and lattice, and of those only rev-vdW-DF2 has dispersion. The cell keeps the untreated lattice, so a modified layer can be strained. Energies have no zero-point, thermal or spin–orbit terms, and none is a barrier. These values haven't been checked against measurements. A rebuilt layer's shift of levels depends on the structure that its search ended in, which all the methods share. In 76 such layers a second search moved it by a mean 22% (0.24 eV) in r²SCAN+rVV10, and by up to 2 eV, with a change of sign. It moved 78 plain overlayers' shifts by a mean 4%, and seven of those by 0.05 to 0.5 eV."]}, {"quantity": "the energy to take off SiX₄(g), in eV", "methods_and_checks": ["r²SCAN+rVV10. Each value is one local removal from the lowest structure that a search found, with ligands from within 5 Å. What stays behind was only relaxed, so a value is an upper bound, and can jump by several eV between members with the atom that was within reach and how well its hole heals. All the methods share those structures, so their agreement doesn't make such a jump a trend in etching. None has been checked against a measurement. RPBE, rev-vdW-DF2 and HSE06 are single points on the r²SCAN+rVV10 structures and lattice, and of those only rev-vdW-DF2 has dispersion. The cell keeps the untreated lattice, so a modified layer can be strained. Energies have no zero-point, thermal or spin–orbit terms, and none is a barrier."]}, {"quantity": "the energy to take off NH₃(g), in eV", "methods_and_checks": ["r²SCAN+rVV10. Each value is one local removal from the lowest structure that a search found, with ligands from within 5 Å. What stays behind was only relaxed, so a value is an upper bound, and can jump by several eV between members with the atom that was within reach and how well its hole heals. All the methods share those structures, so their agreement doesn't make such a jump a trend in etching. None has been checked against a measurement. RPBE, rev-vdW-DF2 and HSE06 are single points on the r²SCAN+rVV10 structures and lattice, and of those only rev-vdW-DF2 has dispersion. The cell keeps the untreated lattice, so a modified layer can be strained. Energies have no zero-point, thermal or spin–orbit terms, and none is a barrier."], "agreement": {"margin": 0.03, "all methods": {"on_each_pair's_order": {"agree": 1, "disagree": 0}}, "RPBE against r²SCAN+rVV10": {"on_each_pair's_order": {"agree": 1, "disagree": 0}, "mean_difference": -0.36, "mean_absolute_difference_as_percent_of_the_mean_size": 26.7}, "rev-vdW-DF2 against r²SCAN+rVV10": {"on_each_pair's_order": {"agree": 1, "disagree": 0}, "mean_difference": -0.06, "mean_absolute_difference_as_percent_of_the_mean_size": 4.4}, "HSE06 against r²SCAN+rVV10": {"on_each_pair's_order": {"agree": 1, "disagree": 0}, "mean_difference": -0.145, "mean_absolute_difference_as_percent_of_the_mean_size": 10.7}}}]}